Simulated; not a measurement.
{"formula": "FrAg3O2", "space_group": "P-3m1", "property": "effective masses", "method": {"name": "r²SCAN+rVV10 without spin–orbit coupling or phonons, as the bare bands' conductivity masses, averaged over each edge's carriers at 300 K", "program": "The DFT code and BoltzTraP2 26.3.1", "known_error": "In our tests against HSE06 with spin–orbit coupling, r²SCAN's mean masses were 8% off for the electrons of 12 semiconductors and 13% off for the holes of nine, which were mostly too light."}, "notes": ["A carrier's mass is the harmonic mean over directions.", "The distance to the next band is the least at one k-point, among the states within 0.1 eV of the edge.", "Spin–orbit coupling on its heavy atoms can change the masses markedly.", "The remaining notes are on the crystal's structure and ground state.", "Nearly all the compounds of Fr from which the hull is built are copies of like elements' compounds, so a missing competing phase is likelier than usual.", "r²SCAN+rVV10 puts Cu's and Ag's filled d levels too high, so such a compound's gap is typically 0.8 to 1.5 eV too narrow, and can close."], "structure": {"cell": {"a": 5.67, "c": 5.177}, "sites": [["Fr", "1a", 0, 0, 0], ["Ag", "3f", 0.5, 0, 0.5], ["O", "2d", "1/3", "2/3", 0.254]], "relaxed_in": "r²SCAN+rVV10", "starting_structure": "a guess, made by putting other elements into another crystal's structure, with its cell estimated from like compounds, by learned potentials and a fit to DFT's volumes"}, "values": {"electron_mass_mₑ": 1.1, "electron_masses_by_direction_mₑ": {"in the ab plane": 0.89, "along c": 2.3}, "electron_density_of_states_mass_mₑ": 1.4, "effective_density_of_conduction_states_at_300_K_per_cm3": 4.2e+19, "conduction_bottom_at": "Γ", "distance_to_the_next_conduction_band_eV": 1.56, "hole_mass_mₑ": 0.91, "hole_masses_by_direction_mₑ": {"in the ab plane": 0.66, "along c": 3.8}, "hole_density_of_states_mass_mₑ": 1.7, "effective_density_of_valence_states_at_300_K_per_cm3": 5.8e+19, "valence_top_at": "A", "distance_to_the_next_valence_band_eV": 0.0}, "ground_state": {"method": "r²SCAN+rVV10", "program": "dft", "energy_above_hull_meV_per_atom": 73, "magnetic_order": "none"}, "notes_on_the_results": {"notes": ["Two bands meet at the valence top, to within 5 meV."]}, "run_times": {"this_property": ["r²SCAN+rVV10 single point with band energies, 3 runs (6 atoms, 80 k-points): from 18 s (bands at 149 k-points) to 24 s (bands at 174 k-points) on 4 vCPUs (Intel Xeon), summing to 63 s.", "r²SCAN+rVV10 single point with band energies, 2 runs (6 atoms, 80 k-points, bands at 320 k-points): 8 to 10 s each on 16 vCPUs (Intel Xeon).", "BoltzTraP2, band interpolation and Boltzmann transport (6 atoms, 3 bands, 349 irreducible k-points): 8 s on 4 vCPUs (Intel Xeon).", "Together these used 9.5 vCPU-minutes."]}}